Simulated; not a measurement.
{"material": "P4₂/mnm SnO₂(100) on Pnma CaSnO₃(001)", "family": "junctions of semiconductors and insulators", "design": {"substrate": "CaSnO3", "film": "SnO2", "fit": 1}, "method": "One abrupt interface between two stoichiometric slabs in vacuum, at 0 K, with the film strained to the substrate. Each crystal was relaxed beforehand in r²SCAN+rVV10 in VASP. The learned potential PET-MAD ranked its faces and endings, and with D3 chose the arrangement, and but for a ferromagnet set the film's thinning and inner displacements and each slab's far face, which DFT holds as they are. r²SCAN+rVV10 in our DFT code (PAW, 480 eV, dipole correction) relaxed up to 6 Å on each side of the interface, and the same atoms of each slab alone, for up to three pairs of endings. The values are those of the pair with the highest work of separation less what its two cuts cost in the potential. Band edges are those of the unstrained bulk crystals in HSE06, plus any spin–orbit shift from r²SCAN in VASP, lined up by the atoms' potentials in each slab's middle, and followed to the interface along any field there.", "check_against_measurements": {"summary": "The valence offsets were compared with published measurements on 103 pairs, whatever face was measured, and the conduction offsets on 40, many of them derived from measured gaps. They were 0.91 and 0.93 eV off (root mean square). Half of the valence offsets were within 0.38 eV, but 19 missed by over 1 eV, and the worst by 3.9 eV. Sorted afterwards, those with a face that is said to be made neutral by a partly filled plane, or with a warning of a field, did no better than predicting no change, and those with a gap of over 6 eV were about 1.2 eV off. The work and the dipole are unchecked. About a fifth of the library was added after this comparison: most of its magnets, ordered alloys and semimetals, every crystal of over 24 atoms, and those with Pr, Nd or a noble gas.", "properties": {"valence offset": {"bar": "missed, with a mean error in a change of 0.92 eV, against a bar of 0.35 and 1.76 for predicting no change", "least_change_taken_as_resolved": "0.95 eV"}, "conduction offset": {"bar": "missed, with a mean error in a change of 0.70 eV, against a bar of 0.35 and 1.42 for predicting no change", "least_change_taken_as_resolved": "0.95 eV"}}}, "warnings": ["Nothing tests whether the two crystals would react, or whether this interface could be grown. Other faces, endings or oxygen contents can give very different values."], "caution": "Some of these results are doubtful; see the notes after them.", "substrate": {"formula": "CaSnO3", "space_group": "Pnma", "lattice_lengths_A": [5.683, 7.885, 5.51], "face": "(001)", "cells_in_the_ending": 1, "outer_planes_before_relaxing": "O₂, O at 0.5 Å, Ca₂Sn₂ at 1.1 Å, O at 1.7 Å", "hse06_gap_eV": 4.21, "spin_orbit_coupling_included": true, "bare_ionisation_energy_eV": 7.59, "bare_electron_affinity_eV": 3.38}, "film": {"formula": "SnO2", "space_group": "P4_2/mnm", "lattice_lengths_A": [4.752, 4.752, 3.205], "face": "(100)", "cells_in_the_ending": 1, "outer_planes_before_relaxing": "O, Sn at 0.9 Å, O at 1.8 Å, O at 2.4 Å", "hse06_gap_eV": 2.85, "spin_orbit_coupling_included": true, "bare_ionisation_energy_eV": 9.14, "bare_electron_affinity_eV": 6.29}, "fit": "3 cells of SnO₂(100) on 1 of CaSnO₃(001), with [01-1] along [100], in 44.8 Å² and 142 atoms; the film is strained by +1.3% and −3.1% in the plane and +1.4% along its normal", "values": {"valence_offset_eV": 0.44, "conduction_offset_eV": -0.91, "work_of_separation_J_per_m2": 2.71, "shortest_distance_across_A": 2.01, "interface_dipole_eV": 2.0, "alignment": "straddling (type I), with the lower conduction edge in SnO₂ and the higher valence edge in SnO₂"}, "standard_errors": {}, "definitions": {"valence_offset_eV": "The film's valence edge less the substrate's.", "conduction_offset_eV": "The film's conduction edge less the substrate's.", "work_of_separation_J_per_m2": "The energy to part the interface into two relaxed slabs, with the film still strained.", "shortest_distance_across_A": "The shortest distance between an atom of the substrate and one of the film.", "interface_dipole_eV": "How far joining raises the film's levels against the substrate's, from where a common vacuum level puts them."}, "search": ["the learned potential PET-MAD, with D3's dispersion, relaxed 32 placings, and has a work of separation of 2.64 J/m² for this one", "CaSnO₃ ends, before relaxing and in one cell of its face, in O₂, O at 0.5 Å, Ca₂Sn₂ at 1.1 Å, O at 1.7 Å", "SnO₂ ends, before relaxing and in one cell of its face, in O, Sn at 0.9 Å, O at 1.8 Å, O at 2.4 Å"], "other_endings": [], "bonding": "shortest distance across 2.01 Å (O–Sn, the film's atom first); contacts within 1.17 times their covalent radii and 0.7 Å of both atoms' shortest: O–Sn 4.5 per nm² at 2.01–2.05 Å, Sn–O 8.9 per nm² at 2.06–2.24 Å, O–Ca 4.5 per nm² at 2.20 Å", "structure": {"cell_A": [[5.683, 0.0, 0.0], [0.0, 7.885, 0.0], [0.0, 0.0, 51.2]], "symbols": "O O O Ca Sn Sn Ca O O O O O O Ca Sn Sn Ca O O O O O O Ca Sn Sn Ca O O O O O O Ca Sn Sn Ca O O O O O O Ca Sn Sn Ca O O O O O O Ca Sn Sn Ca O O O O O O Ca Sn Sn Ca O O O O Sn O O Sn O O Sn O O Sn O O Sn O O Sn O O Sn O O Sn O O Sn O O Sn O O Sn O O Sn O O Sn O O Sn O O Sn O O Sn O O Sn O O Sn O O Sn O O Sn O O Sn O O Sn O O Sn O O Sn O", "substrate_atoms": 70, "positions_from_the_learned_potential_A": [[1.86, 3.87, 6.59], [1.86, 0.08, 6.59], [5.35, 5.91, 6.8], [2.93, 1.97, 7.34], [0.15, 7.81, 7.53], [0.15, 4.02, 7.53], [2.97, 5.92, 7.07], [5.31, 1.97, 7.6], [4.0, 4.3, 8.52], [4.0, 7.53, 8.52], [1.01, 4.28, 9.33], [1.01, 7.54, 9.33], [2.57, 1.97, 9.61], [5.34, 5.91, 10.22], [2.83, 7.88, 10.2], [2.83, 3.94, 10.2], [0.27, 1.97, 10.3], [3.05, 5.91, 10.78], [4.5, 3.5, 11.33], [4.5, 0.44, 11.33], [1.7, 3.52, 11.9], [1.7, 0.43, 11.9], [0.22, 5.91, 12.42], [3.15, 1.97, 12.91], [0.0, 0.0, 12.99], [0.0, 3.94, 12.99], [2.54, 5.91, 13.06], [5.47, 1.97, 13.55], [3.98, 4.37, 14.07], [3.98, 7.46, 14.07], [1.14, 4.37, 14.65], [1.14, 7.46, 14.65], [2.62, 1.97, 15.17], [5.38, 5.91, 15.66], [2.84, 0.0, 15.74], [2.84, 3.94, 15.74], [0.31, 1.97, 15.82], [3.06, 5.91, 16.31], [4.54, 3.52, 16.83], [4.54, 0.43, 16.83], [1.7, 3.52, 17.41], [1.7, 0.43, 17.41], [0.22, 5.91, 17.93], [3.15, 1.97, 18.42], [0.0, 0.0, 18.5], [0.0, 3.94, 18.5], [2.54, 5.91, 18.57], [5.47, 1.97, 19.06], [3.98, 4.37, 19.58], [3.98, 7.46, 19.58], [1.14, 4.39, 20.14], [1.13, 7.48, 20.16], [2.66, 1.95, 20.66], [5.37, 5.95, 21.14], [2.82, 7.88, 21.27], [2.83, 3.93, 21.21], [0.25, 1.94, 21.34], [3.0, 5.9, 21.79], [4.42, 3.54, 22.55], [4.49, 0.46, 22.4], [1.6, 3.34, 22.71], [1.58, 0.45, 22.9], [5.61, 5.93, 23.39], [3.12, 1.9, 23.8], [0.01, 7.87, 24.12], [0.22, 3.98, 23.99], [3.22, 5.73, 24.09], [5.48, 2.06, 24.79], [4.77, 4.55, 25.66], [3.9, 7.58, 25.05], [4.11, 7.09, 44.61], [5.54, 0.17, 43.59], [5.49, 6.12, 42.73], [4.49, 0.89, 42.03], [2.76, 0.13, 41.15], [1.06, 7.24, 40.24], [3.9, 7.23, 39.66], [5.59, 0.14, 38.74], [5.36, 6.21, 37.79], [4.41, 0.95, 37.29], [2.75, 0.14, 36.34], [1.08, 7.21, 35.39], [3.93, 7.21, 34.88], [5.59, 0.14, 33.93], [5.36, 6.21, 32.97], [4.41, 0.95, 32.47], [2.75, 0.14, 31.52], [1.07, 7.22, 30.61], [3.91, 7.23, 30.02], [5.61, 0.14, 29.14], [5.39, 6.18, 28.18], [4.53, 0.91, 27.62], [2.8, 0.18, 26.72], [1.13, 7.26, 25.72], [0.32, 1.84, 44.61], [1.76, 2.8, 43.59], [1.7, 0.86, 42.73], [0.7, 3.52, 42.03], [4.65, 2.76, 41.15], [2.95, 1.98, 40.24], [0.11, 1.98, 39.66], [1.8, 2.77, 38.74], [1.57, 0.95, 37.79], [0.62, 3.58, 37.29], [4.64, 2.77, 36.34], [2.98, 1.95, 35.39], [0.14, 1.95, 34.88], [1.8, 2.77, 33.93], [1.57, 0.95, 32.97], [0.62, 3.58, 32.47], [4.64, 2.77, 31.52], [2.96, 1.98, 30.6], [0.13, 1.97, 30.05], [1.8, 2.76, 29.1], [1.64, 0.89, 28.26], [0.59, 3.53, 27.63], [4.59, 2.74, 26.7], [2.84, 2.05, 25.98], [2.21, 4.46, 44.61], [3.65, 5.43, 43.59], [3.6, 3.49, 42.73], [2.59, 6.15, 42.03], [0.86, 5.39, 41.15], [4.85, 4.61, 40.24], [2.01, 4.6, 39.66], [3.7, 5.39, 38.74], [3.46, 3.58, 37.79], [2.52, 6.21, 37.29], [0.85, 5.4, 36.34], [4.87, 4.58, 35.39], [2.03, 4.58, 34.88], [3.7, 5.39, 33.93], [3.46, 3.58, 32.97], [2.52, 6.21, 32.47], [0.85, 5.4, 31.52], [4.85, 4.61, 30.6], [1.99, 4.62, 30.01], [3.69, 5.4, 29.12], [3.49, 3.57, 28.23], [2.6, 6.18, 27.56], [0.86, 5.39, 26.74], [1.75, 4.53, 25.18]], "relaxed_positions_A": [[1.86, 3.87, 6.59], [1.86, 0.08, 6.59], [5.35, 5.91, 6.8], [2.93, 1.97, 7.34], [0.15, 7.81, 7.53], [0.15, 4.02, 7.53], [2.97, 5.92, 7.07], [5.31, 1.97, 7.6], [4.0, 4.3, 8.52], [4.0, 7.53, 8.52], [1.01, 4.28, 9.33], [1.01, 7.54, 9.33], [2.57, 1.97, 9.61], [5.34, 5.91, 10.22], [2.83, 7.88, 10.2], [2.83, 3.94, 10.2], [0.27, 1.97, 10.3], [3.05, 5.91, 10.78], [4.5, 3.5, 11.33], [4.5, 0.44, 11.33], [1.7, 3.52, 11.9], [1.7, 0.43, 11.9], [0.22, 5.91, 12.42], [3.15, 1.97, 12.91], [0.0, 0.0, 12.99], [0.0, 3.94, 12.99], [2.54, 5.91, 13.06], [5.47, 1.97, 13.55], [3.98, 4.37, 14.07], [3.98, 7.46, 14.07], [1.14, 4.37, 14.65], [1.14, 7.46, 14.65], [2.62, 1.97, 15.17], [5.38, 5.91, 15.66], [2.84, 0.0, 15.74], [2.84, 3.94, 15.74], [0.31, 1.97, 15.82], [3.06, 5.91, 16.31], [4.54, 3.52, 16.83], [4.54, 0.43, 16.83], [1.7, 3.52, 17.41], [1.7, 0.43, 17.41], [0.22, 5.91, 17.93], [3.15, 1.97, 18.42], [0.0, 0.0, 18.5], [0.0, 3.94, 18.5], [2.54, 5.91, 18.57], [5.47, 1.97, 19.06], [3.98, 4.37, 19.58], [3.98, 7.46, 19.58], [1.13, 4.39, 20.14], [1.13, 7.48, 20.16], [2.65, 1.95, 20.66], [5.37, 5.96, 21.14], [2.82, 7.88, 21.27], [2.83, 3.93, 21.21], [0.25, 1.94, 21.34], [3.01, 5.9, 21.78], [4.42, 3.55, 22.54], [4.49, 0.45, 22.4], [1.61, 3.35, 22.72], [1.58, 0.45, 22.89], [5.61, 5.93, 23.39], [3.13, 1.9, 23.8], [0.01, 7.87, 24.12], [0.22, 3.99, 23.99], [3.22, 5.73, 24.08], [5.48, 2.06, 24.77], [4.77, 4.55, 25.66], [3.89, 7.59, 25.04], [4.11, 7.09, 44.61], [5.55, 0.17, 43.59], [5.49, 6.12, 42.72], [4.49, 0.89, 42.02], [2.76, 0.13, 41.15], [1.06, 7.24, 40.24], [3.91, 7.23, 39.66], [5.59, 0.14, 38.74], [5.36, 6.21, 37.79], [4.41, 0.95, 37.29], [2.75, 0.14, 36.33], [1.09, 7.21, 35.38], [3.93, 7.21, 34.88], [5.59, 0.14, 33.93], [5.36, 6.21, 32.97], [4.41, 0.95, 32.47], [2.75, 0.14, 31.52], [1.07, 7.22, 30.6], [3.91, 7.23, 30.03], [5.62, 0.14, 29.13], [5.39, 6.18, 28.18], [4.53, 0.91, 27.61], [2.8, 0.18, 26.71], [1.12, 7.26, 25.72], [0.32, 1.84, 44.61], [1.76, 2.8, 43.59], [1.7, 0.86, 42.72], [0.7, 3.52, 42.02], [4.65, 2.76, 41.15], [2.95, 1.98, 40.24], [0.12, 1.98, 39.66], [1.8, 2.77, 38.74], [1.57, 0.95, 37.79], [0.62, 3.58, 37.29], [4.64, 2.77, 36.33], [2.98, 1.95, 35.38], [0.14, 1.95, 34.88], [1.8, 2.77, 33.93], [1.57, 0.95, 32.97], [0.62, 3.58, 32.47], [4.64, 2.77, 31.52], [2.96, 1.98, 30.6], [0.13, 1.97, 30.05], [1.8, 2.76, 29.1], [1.65, 0.88, 28.26], [0.59, 3.53, 27.63], [4.59, 2.74, 26.7], [2.84, 2.06, 25.98], [2.21, 4.46, 44.61], [3.65, 5.43, 43.59], [3.6, 3.49, 42.72], [2.59, 6.15, 42.02], [0.86, 5.39, 41.15], [4.85, 4.61, 40.24], [2.01, 4.6, 39.66], [3.7, 5.39, 38.74], [3.46, 3.58, 37.79], [2.52, 6.21, 37.29], [0.86, 5.4, 36.33], [4.88, 4.58, 35.38], [2.03, 4.58, 34.88], [3.7, 5.39, 33.93], [3.46, 3.58, 32.97], [2.52, 6.21, 32.47], [0.86, 5.4, 31.52], [4.85, 4.61, 30.6], [1.98, 4.62, 30.01], [3.69, 5.4, 29.12], [3.5, 3.57, 28.22], [2.6, 6.18, 27.56], [0.86, 5.39, 26.74], [1.75, 4.53, 25.18]], "largest_force_eV_per_A": 0.025}, "notes_on_the_results": {"known_limit": "The crystals have begun to react or mix, which the values include, where atoms have lost at least half of their shortest bonds to their own crystal and are bonded to the other: 1 O of SnO₂ (from Sn to Sn).", "warnings": ["The interface has rearranged, moving an atom of O in SnO₂ by 2.6 Å. The work includes that, and another search could end elsewhere."]}, "run_times": ["structure search with the learned potential PET-MAD and D3 (142 atoms): 448 s on 16 vCPUs (AMD EPYC).", "r²SCAN+rVV10 potentials and edges of a bulk crystal in our DFT code, 2 runs (6 to 20 atoms): 6 s each on 16 vCPUs (AMD EPYC, Intel Xeon).", "HSE06 band edges of a bulk crystal in our DFT code (20 atoms): 8 s on 60 vCPUs (AMD EPYC).", "HSE06 band edges of a bulk crystal in our DFT code (6 atoms): 5 s on 16 vCPUs (AMD EPYC).", "r²SCAN+rVV10 relaxation of a slab in our DFT code, 3 runs (70 to 142 atoms): 49 to 280 s each on 16 vCPUs (AMD EPYC, Intel Xeon).", "r²SCAN+rVV10 single point of a slab in our DFT code, 3 runs (70 to 142 atoms): 33 to 282 s each on 16 vCPUs (AMD EPYC, Intel Xeon)."]}